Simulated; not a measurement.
{"material": "P-31m CdAs₂O₆(10-10) on P4₂/mmc PtS(101)", "family": "junctions of semiconductors and insulators", "design": {"substrate": "PtS", "film": "CdAs2O6", "fit": 1}, "method": "One abrupt interface between two stoichiometric slabs in vacuum, at 0 K, with the film strained to the substrate. Indices are on the axes of each space group's standard setting. Each crystal was relaxed beforehand in r²SCAN+rVV10 in VASP. The learned potential PET-MAD ranked its faces and endings, and with D3 chose the arrangement, and but for magnetic metals and some other magnets set the film's thinning and inner displacements and each slab's far face, which DFT holds as they are. r²SCAN+rVV10 in our DFT code (PAW, 480 eV, dipole correction) relaxed up to 6 Å on each side of the interface, and the same atoms of each slab alone, for up to three pairs of endings. The values are those of the pair with the highest work of separation less the cost of its two cuts, which is the potential's less what the bare slabs gain in DFT. Band edges are those of the unstrained bulk crystals in HSE06, plus any spin–orbit shift from r²SCAN in VASP, lined up by the atoms' potentials in each slab's middle, and followed to the interface along any field there.", "check_against_measurements": {"summary": "The valence offsets were compared with published measurements on 103 pairs, whatever face was measured, and the conduction offsets on 40, many of them derived from measured gaps. They were 0.91 and 0.93 eV off (root mean square). Half of the valence offsets were within 0.38 eV, but 19 missed by over 1 eV, and the worst by 3.9 eV. Sorted afterwards, those with a face that is said to be made neutral by a partly filled plane, or with a warning of a field, did no better than predicting no change, and those with a gap of over 6 eV were about 1.2 eV off. The work and the dipole are unchecked. About a fifth of the library was added after this comparison: most of its magnets, ordered alloys and semimetals, every crystal of over 24 atoms, and those with Pr, Nd or a noble gas.", "properties": {"valence offset": {"bar": "missed, with a mean error in a change of 0.92 eV, against a bar of 0.35 and 1.76 for predicting no change", "least_change_taken_as_resolved": "0.95 eV"}, "conduction offset": {"bar": "missed, with a mean error in a change of 0.70 eV, against a bar of 0.35 and 1.42 for predicting no change", "least_change_taken_as_resolved": "0.95 eV"}}}, "warnings": ["Nothing tests how far the two crystals would react in time, or whether this interface could be grown. Other faces, endings or oxygen contents can give very different values."], "caution": "Some of these results are doubtful; see the notes after them.", "substrate": {"formula": "PtS", "space_group": "P4_2/mmc", "lattice_lengths_A": [3.476, 3.476, 6.121], "face": "(101)", "cells_in_the_ending": 1, "outer_planes_before_relaxing": "S, Pt₂ at 0.8 Å, S at 1.5 Å", "on_the_relaxed_bare_face": "each element's outermost atom lies at a depth of 0.0 Å for S and 0.8 Å for Pt", "hse06_gap_eV": 1.57, "r2scan_rvv10_gap_without_spin_orbit_coupling_eV": 0.8, "spin_orbit_coupling_included": true, "bare_ionisation_energy_eV": 6.04, "bare_electron_affinity_eV": 4.48}, "film": {"formula": "CdAs2O6", "space_group": "P-31m", "lattice_lengths_A": [4.844, 4.844, 4.877], "face": "(10-10)", "cells_in_the_ending": 1, "outer_planes_before_relaxing": "AsO₂, CdO₂ at 1.6 Å, AsO₂ at 3.1 Å", "on_the_relaxed_bare_face": "each element's outermost atom lies at a depth of 0.0 Å for O, 1.0 Å for As and 2.4 Å for Cd", "note": "The lattice lengths are the unstrained crystal's, and the bare levels the strained film's.", "hse06_gap_eV": 4.22, "r2scan_rvv10_gap_without_spin_orbit_coupling_eV": 3.05, "spin_orbit_coupling_included": true, "bare_ionisation_energy_eV": 11.05, "bare_electron_affinity_eV": 6.83}, "fit": "2 cells of CdAs₂O₆(10-10) on 2 of PtS(101), with [1-213] along [010], in 48.9 Å² and 154 atoms; the film is strained by +2.5% and +1.1% in the plane and −1.0% along its normal", "values": {"valence_offset_eV": -3.36, "conduction_offset_eV": -0.71, "work_of_separation_J_per_m2": 1.15, "shortest_distance_across_A": 1.55, "interface_dipole_eV": 1.64, "alignment": "staggered (type II), with the lower conduction edge in CdAs₂O₆ and the higher valence edge in PtS"}, "standard_errors": {}, "definitions": {"valence_offset_eV": "The film's valence edge less the substrate's.", "conduction_offset_eV": "The film's conduction edge less the substrate's.", "work_of_separation_J_per_m2": "The energy to part the interface into two relaxed slabs, with the film still strained.", "shortest_distance_across_A": "The shortest distance between an atom of the substrate and one of the film.", "interface_dipole_eV": "How far joining raises the film's levels against the substrate's, from where a common vacuum level puts them."}, "search": ["the learned potential PET-MAD, with D3's dispersion, relaxed 32 placings, and has a work of separation of 1.30 J/m² for this one", "PtS ends, before relaxing and in one cell of its face, in S, Pt₂ at 0.8 Å, S at 1.5 Å", "CdAs₂O₆ ends, before relaxing and in one cell of its face, in AsO₂, CdO₂ at 1.6 Å, AsO₂ at 3.1 Å"], "other_endings": [], "bonding": "shortest distance across 1.55 Å (O–S, the film's atom first); contacts within 1.17 times their covalent radii and 0.7 Å of both atoms' shortest: O–S 2.0 per nm² at 1.55 Å, O–Pt 4.1 per nm² at 2.04–2.26 Å", "structure": {"cell_A": [[6.953, 0.0, 0.0], [0.0, 7.04, 0.0], [0.0, 0.0, 57.6]], "symbols": "S Pt Pt S S Pt Pt S S Pt Pt S S Pt Pt S S Pt Pt S S Pt Pt S S Pt Pt S S Pt Pt S S Pt Pt S S Pt Pt S S Pt Pt S S Pt Pt S S Pt Pt S S Pt Pt S S Pt Pt S S Pt Pt S O O As Cd O O As O O O O As Cd O O As O O O O As Cd O O As O O O O As Cd O O As O O O O As Cd O O As O O O O As Cd O O As O O O O As Cd O O As O O O O As Cd O O As O O O O As Cd O O As O O O O As Cd O O As O O", "substrate_atoms": 64, "positions_from_the_learned_potential_A": [[6.95, 3.45, 6.62], [1.74, 2.14, 7.41], [0.0, 5.55, 7.43], [0.0, 0.76, 8.07], [0.0, 5.12, 9.63], [1.74, 3.78, 10.34], [0.0, 0.27, 10.35], [0.0, 2.45, 11.1], [0.0, 6.83, 12.61], [1.74, 5.5, 13.37], [0.0, 1.98, 13.37], [0.0, 4.16, 14.12], [0.0, 1.5, 15.63], [1.74, 0.17, 16.39], [0.0, 3.69, 16.39], [0.0, 5.88, 17.14], [0.0, 3.22, 18.66], [1.74, 1.89, 19.41], [0.0, 5.41, 19.41], [0.0, 0.56, 20.17], [0.0, 4.94, 21.68], [1.74, 3.61, 22.43], [0.0, 0.09, 22.43], [0.0, 2.28, 23.19], [0.0, 6.64, 24.7], [1.73, 5.31, 25.5], [6.95, 1.8, 25.45], [6.94, 3.96, 26.28], [6.94, 1.27, 27.68], [1.73, 6.91, 28.31], [0.04, 3.47, 28.5], [6.93, 5.63, 29.12], [3.48, 3.45, 6.62], [5.21, 2.14, 7.41], [3.48, 5.55, 7.43], [3.48, 0.76, 8.07], [3.48, 5.12, 9.63], [5.22, 3.78, 10.34], [3.48, 0.27, 10.35], [3.48, 2.45, 11.1], [3.48, 6.83, 12.61], [5.21, 5.5, 13.37], [3.48, 1.98, 13.37], [3.48, 4.16, 14.12], [3.48, 1.5, 15.63], [5.21, 0.17, 16.39], [3.48, 3.69, 16.39], [3.48, 5.88, 17.14], [3.48, 3.22, 18.66], [5.21, 1.89, 19.41], [3.48, 5.41, 19.41], [3.48, 0.56, 20.17], [3.48, 4.94, 21.68], [5.21, 3.61, 22.43], [3.48, 0.09, 22.43], [3.48, 2.28, 23.19], [3.47, 6.63, 24.7], [5.21, 5.32, 25.51], [3.46, 1.79, 25.43], [3.48, 3.97, 26.24], [3.44, 1.25, 27.65], [5.18, 6.9, 28.24], [3.37, 3.46, 28.44], [3.46, 5.64, 29.14], [4.4, 6.73, 50.98], [0.5, 7.02, 50.97], [5.92, 6.87, 50.37], [2.44, 6.88, 49.36], [6.14, 5.66, 49.05], [5.7, 1.05, 49.06], [5.92, 6.88, 47.66], [0.78, 0.2, 47.56], [4.11, 6.51, 47.56], [5.85, 1.22, 46.47], [5.99, 5.5, 46.47], [0.7, 1.6, 46.35], [4.18, 1.6, 44.96], [1.0, 0.44, 44.96], [3.89, 6.28, 44.96], [4.18, 5.12, 43.56], [5.99, 5.49, 43.4], [5.85, 1.22, 43.4], [4.11, 6.5, 42.36], [0.78, 0.21, 42.36], [5.92, 6.88, 42.2], [2.44, 6.88, 40.8], [6.21, 5.72, 40.8], [5.63, 1.0, 40.8], [5.92, 6.88, 39.41], [0.78, 0.21, 39.25], [4.11, 6.5, 39.25], [5.85, 1.22, 38.2], [5.99, 5.49, 38.21], [0.71, 1.6, 38.04], [4.18, 1.6, 36.65], [1.0, 0.44, 36.65], [3.89, 6.28, 36.65], [4.19, 5.13, 35.25], [6.0, 5.47, 35.0], [5.84, 1.19, 35.17], [4.13, 6.51, 33.99], [0.78, 0.22, 34.09], [5.93, 6.96, 33.89], [6.01, 3.67, 32.61], [6.3, 5.98, 32.36], [5.71, 1.27, 32.63], [6.28, 0.39, 31.14], [1.15, 0.78, 31.19], [3.61, 5.79, 30.67], [0.92, 3.21, 50.98], [3.98, 3.5, 50.97], [2.45, 3.35, 50.37], [5.92, 3.36, 49.36], [2.66, 2.14, 49.05], [2.23, 4.57, 49.06], [2.44, 3.36, 47.66], [4.26, 3.72, 47.56], [0.63, 2.99, 47.56], [2.38, 4.73, 46.47], [2.51, 1.98, 46.47], [4.18, 5.12, 46.35], [0.7, 5.12, 44.96], [4.47, 3.96, 44.96], [0.41, 2.76, 44.96], [0.71, 1.6, 43.56], [2.52, 1.97, 43.4], [2.37, 4.74, 43.4], [0.63, 2.98, 42.36], [4.25, 3.73, 42.36], [2.44, 3.36, 42.2], [5.92, 3.36, 40.8], [2.74, 2.2, 40.8], [2.15, 4.52, 40.8], [2.44, 3.36, 39.41], [4.26, 3.73, 39.25], [0.63, 2.98, 39.25], [2.37, 4.74, 38.2], [2.52, 1.97, 38.21], [4.18, 5.12, 38.04], [0.7, 5.12, 36.65], [4.47, 3.96, 36.65], [0.41, 2.76, 36.65], [0.71, 1.59, 35.29], [2.52, 2.03, 35.2], [2.37, 4.78, 35.01], [0.62, 2.95, 34.1], [4.24, 3.76, 33.97], [2.44, 3.3, 33.91], [2.38, 6.48, 32.53], [2.68, 1.93, 32.71], [1.96, 4.18, 32.39], [1.82, 2.56, 31.29], [3.17, 2.67, 30.29], [0.26, 3.1, 30.7]], "relaxed_positions_A": [[6.95, 3.45, 6.62], [1.74, 2.14, 7.41], [0.0, 5.55, 7.43], [0.0, 0.76, 8.07], [0.0, 5.12, 9.63], [1.74, 3.78, 10.34], [0.0, 0.27, 10.35], [0.0, 2.45, 11.1], [0.0, 6.83, 12.61], [1.74, 5.5, 13.37], [0.0, 1.98, 13.37], [0.0, 4.16, 14.12], [0.0, 1.5, 15.63], [1.74, 0.17, 16.39], [0.0, 3.69, 16.39], [0.0, 5.88, 17.14], [0.0, 3.22, 18.66], [1.74, 1.89, 19.41], [0.0, 5.41, 19.41], [0.0, 0.56, 20.17], [0.0, 4.94, 21.68], [1.74, 3.61, 22.43], [0.0, 0.09, 22.43], [0.0, 2.28, 23.19], [0.01, 6.66, 24.72], [1.74, 5.33, 25.54], [6.96, 1.82, 25.46], [6.95, 3.98, 26.31], [6.96, 1.28, 27.69], [1.74, 6.91, 28.32], [0.06, 3.47, 28.52], [6.94, 5.63, 29.15], [3.48, 3.45, 6.62], [5.21, 2.14, 7.41], [3.48, 5.55, 7.43], [3.48, 0.76, 8.07], [3.48, 5.12, 9.63], [5.22, 3.78, 10.34], [3.48, 0.27, 10.35], [3.48, 2.45, 11.1], [3.48, 6.83, 12.61], [5.21, 5.5, 13.37], [3.48, 1.98, 13.37], [3.48, 4.16, 14.12], [3.48, 1.5, 15.63], [5.21, 0.17, 16.39], [3.48, 3.69, 16.39], [3.48, 5.88, 17.14], [3.48, 3.22, 18.66], [5.21, 1.89, 19.41], [3.48, 5.41, 19.41], [3.48, 0.56, 20.17], [3.48, 4.94, 21.68], [5.21, 3.61, 22.43], [3.48, 0.09, 22.43], [3.48, 2.28, 23.19], [3.47, 6.65, 24.71], [5.22, 5.34, 25.54], [3.47, 1.81, 25.45], [3.49, 3.99, 26.28], [3.44, 1.27, 27.67], [5.19, 6.9, 28.24], [3.35, 3.48, 28.48], [3.47, 5.65, 29.15], [4.38, 6.73, 51.01], [0.48, 7.02, 51.0], [5.9, 6.87, 50.4], [2.42, 6.87, 49.38], [6.12, 5.66, 49.08], [5.68, 1.04, 49.08], [5.9, 6.87, 47.68], [0.76, 0.2, 47.59], [4.09, 6.51, 47.59], [5.83, 1.21, 46.5], [5.97, 5.5, 46.5], [0.68, 1.6, 46.38], [4.16, 1.59, 44.98], [0.98, 0.44, 44.98], [3.87, 6.28, 44.99], [4.16, 5.11, 43.59], [5.97, 5.49, 43.43], [5.83, 1.22, 43.43], [4.09, 6.5, 42.38], [0.76, 0.21, 42.39], [5.9, 6.87, 42.22], [2.42, 6.87, 40.83], [6.19, 5.72, 40.83], [5.61, 1.0, 40.83], [5.9, 6.87, 39.44], [0.76, 0.21, 39.27], [4.09, 6.5, 39.27], [5.83, 1.22, 38.23], [5.97, 5.49, 38.23], [0.69, 1.59, 38.07], [4.16, 1.59, 36.67], [0.98, 0.44, 36.67], [3.87, 6.28, 36.68], [4.17, 5.13, 35.26], [5.97, 5.47, 35.04], [5.82, 1.2, 35.2], [4.09, 6.51, 34.02], [0.75, 0.22, 34.12], [5.89, 6.97, 33.91], [5.99, 3.66, 32.61], [6.27, 5.98, 32.39], [5.66, 1.25, 32.65], [6.24, 0.36, 31.15], [1.1, 0.77, 31.23], [3.63, 5.78, 30.69], [0.9, 3.21, 51.01], [3.96, 3.5, 51.0], [2.43, 3.35, 50.4], [5.9, 3.35, 49.38], [2.64, 2.14, 49.08], [2.21, 4.56, 49.08], [2.42, 3.35, 47.68], [4.24, 3.72, 47.59], [0.61, 2.99, 47.59], [2.35, 4.73, 46.5], [2.49, 1.98, 46.5], [4.16, 5.12, 46.38], [0.68, 5.11, 44.98], [4.45, 3.96, 44.98], [0.39, 2.76, 44.99], [0.69, 1.59, 43.59], [2.5, 1.97, 43.43], [2.35, 4.74, 43.43], [0.61, 2.98, 42.38], [4.23, 3.73, 42.39], [2.42, 3.35, 42.22], [5.9, 3.35, 40.83], [2.72, 2.2, 40.83], [2.13, 4.52, 40.83], [2.42, 3.35, 39.44], [4.24, 3.73, 39.27], [0.61, 2.98, 39.27], [2.35, 4.74, 38.23], [2.5, 1.97, 38.23], [4.16, 5.11, 38.07], [0.68, 5.11, 36.67], [4.45, 3.96, 36.67], [0.39, 2.76, 36.68], [0.69, 1.59, 35.31], [2.49, 2.03, 35.23], [2.36, 4.77, 35.05], [0.59, 2.96, 34.13], [4.23, 3.75, 34.01], [2.42, 3.3, 33.93], [2.37, 6.45, 32.49], [2.64, 1.93, 32.75], [1.96, 4.19, 32.44], [1.8, 2.53, 31.31], [3.15, 2.65, 30.33], [0.25, 3.11, 30.74]], "largest_force_eV_per_A": 0.051}, "notes_on_the_results": {"warnings": ["The joined cell has rearranged, moving an atom of O in CdAs₂O₆ by 1.7 Å, and another search could end elsewhere.", "The crystals have begun to react or mix, and the values include that. These atoms have lost at least half of their shortest bonds to their own crystal, and are bonded to the other: 1 O of CdAs₂O₆ (from As to S).", "Alone, the slab of CdAs₂O₆ has rearranged, moving an atom of O by 1.3 Å. Its bare levels are that slab's, and the work is measured against it."]}, "run_times": ["structure search with the learned potential PET-MAD and D3 (154 atoms): 465 s on 16 vCPUs (AMD EPYC).", "r²SCAN+rVV10 potentials and edges of a bulk crystal in our DFT code, 2 runs (4 to 9 atoms): 6 to 8 s each on 16 vCPUs (AMD EPYC, Intel Xeon).", "HSE06 band edges of a bulk crystal in our DFT code, 2 runs (4 to 9 atoms): 8 to 12 s each on 16 vCPUs (AMD EPYC, Intel Xeon).", "r²SCAN+rVV10 relaxation of a slab in our DFT code, 3 runs (64 to 154 atoms): 48 to 401 s each on 16 vCPUs (AMD EPYC, Intel Xeon).", "r²SCAN+rVV10 single point of a slab in our DFT code, 3 runs (64 to 154 atoms): 34 to 223 s each on 16 vCPUs (AMD EPYC, Intel Xeon)."]}